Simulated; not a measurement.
{"material": "P6₃/mmc WSe₂(0001) on Pmc2₁ InGaN₂(010) [wurtzite (10-10)]", "family": "junctions of semiconductors and insulators", "design": {"substrate": "InGaN2", "film": "WSe2", "fit": 1}, "method": "One abrupt interface between two stoichiometric slabs in vacuum, at 0 K, with the film strained to the substrate. Indices are on the axes of each space group's standard setting. Each crystal was relaxed beforehand in r²SCAN+rVV10 in VASP. The learned potential PET-MAD ranked its faces and endings, and with D3 chose the arrangement, and but for magnetic metals and some other magnets set the film's thinning and inner displacements and each slab's far face, which DFT holds as they are. r²SCAN+rVV10 in our DFT code (PAW, 480 eV, dipole correction) relaxed up to 6 Å on each side of the interface, and the same atoms of each slab alone, for up to three pairs of endings. The values are those of the pair with the highest work of separation less the cost of its two cuts, which is the potential's less what the bare slabs gain in DFT. Band edges are those of the unstrained bulk crystals in HSE06, plus any spin–orbit shift from r²SCAN in VASP, lined up by the atoms' potentials in each slab's middle, and followed to the interface along any field there.", "check_against_measurements": {"summary": "The valence offsets were compared with published measurements on 103 pairs, whatever face was measured, and the conduction offsets on 40, many of them derived from measured gaps. They were 0.91 and 0.93 eV off (root mean square). Half of the valence offsets were within 0.38 eV, but 19 missed by over 1 eV, and the worst by 3.9 eV. Sorted afterwards, those with a face that is said to be made neutral by a partly filled plane, or with a warning of a field, did no better than predicting no change, and those with a gap of over 6 eV were about 1.2 eV off. The work and the dipole are unchecked. About a fifth of the library was added after this comparison: most of its magnets, ordered alloys and semimetals, every crystal of over 24 atoms, and those with Pr, Nd or a noble gas.", "properties": {"valence offset": {"bar": "missed, with a mean error in a change of 0.92 eV, against a bar of 0.35 and 1.76 for predicting no change", "least_change_taken_as_resolved": "0.95 eV"}, "conduction offset": {"bar": "missed, with a mean error in a change of 0.70 eV, against a bar of 0.35 and 1.42 for predicting no change", "least_change_taken_as_resolved": "0.95 eV"}}}, "warnings": ["Under this face, InGaN₂'s ordered cell has planes with unlike shares of In and Ga, where a random alloy's are alike. So its bare levels and the values belong to this ordering and ending, and needn't be the alloy's.", "InGaN₂ is a small ordered cell, which stands for a crystal whose mixed atoms are usually disordered. Its gap and band edges may differ from a random one's by a few tenths of an eV.", "Nothing tests how far the two crystals would react in time, or whether this interface could be grown. Other faces, endings or oxygen contents can give very different values."], "caution": "Some of these results are doubtful; see the notes after them.", "substrate": {"formula": "InGaN2", "space_group": "Pmc2_1", "lattice_lengths_A": [3.341, 5.848, 5.45], "face": "(010)", "cells_in_the_ending": 1, "outer_planes_before_relaxing": "InN, GaN at 1.0 Å, GaN at 2.8 Å", "on_the_relaxed_bare_face": "each element's outermost atom lies at a depth of 0.0 Å for N, 0.2 Å for In and 0.8 Å for Ga", "hse06_gap_eV": 1.59, "r2scan_rvv10_gap_without_spin_orbit_coupling_eV": 0.82, "spin_orbit_coupling_included": true, "bare_ionisation_energy_eV": 5.82, "bare_electron_affinity_eV": 4.23}, "film": {"formula": "WSe2", "space_group": "P6_3/mmc", "lattice_lengths_A": [3.299, 3.299, 13.083], "face": "(0001)", "cells_in_the_ending": 1, "outer_planes_before_relaxing": "Se, W at 1.7 Å", "on_the_relaxed_bare_face": "each element's outermost atom lies at a depth of 0.0 Å for Se and 1.7 Å for W", "note": "The lattice lengths are the unstrained crystal's, and the bare levels the strained film's.", "hse06_gap_eV": 1.42, "r2scan_rvv10_gap_without_spin_orbit_coupling_eV": 1.12, "spin_orbit_coupling_included": true, "bare_ionisation_energy_eV": 5.02, "bare_electron_affinity_eV": 3.61}, "fit": "2 cells of WSe₂(0001) on 1 of InGaN₂(010), with [11-20] along [100], in 18.2 Å² and 56 atoms; the film is strained by +1.3% and −4.6% in the plane and +1.4% along its normal", "values": {"valence_offset_eV": 0.26, "conduction_offset_eV": 0.08, "work_of_separation_J_per_m2": 0.64, "shortest_distance_across_A": 2.97, "interface_dipole_eV": -0.54, "alignment": "between types I and II, as the two conduction edges are nearly level"}, "standard_errors": {}, "definitions": {"valence_offset_eV": "The film's valence edge less the substrate's.", "conduction_offset_eV": "The film's conduction edge less the substrate's.", "work_of_separation_J_per_m2": "The energy to part the interface into two relaxed slabs, with the film still strained.", "shortest_distance_across_A": "The shortest distance between an atom of the substrate and one of the film.", "interface_dipole_eV": "How far joining raises the film's levels against the substrate's, from where a common vacuum level puts them."}, "search": ["the learned potential PET-MAD, with D3's dispersion, relaxed 32 placings of 2 pairs of endings, and has a work of separation of 0.72 J/m² for this one", "InGaN₂ ends, before relaxing and in one cell of its face, in InN, GaN at 1.0 Å, GaN at 2.8 Å", "WSe₂ ends, before relaxing and in one cell of its face, in Se, W at 1.7 Å", "InGaN₂'s indices are on its ordered cell's axes, and its (010) is the (10-10) face of its parent wurtzite"], "other_endings": ["in the same DFT with InGaN₂ ending in GaN, InN at 1.0 Å, which ranks 0.12 J/m² behind: valence offset +0.85 eV, conduction offset +0.67 eV, dipole −0.69 eV and work of separation 0.57 J/m², with a bare ionisation energy of 6.57 eV for InGaN₂ and Se–Ga nearest across (its joined cell's furthest atom, of Se, moved 1.66 Å; less sure, for a rearranged joined cell and a rearranged bare slab)"], "bonding": "shortest distance across 2.97 Å (Se–In, the film's atom first); contacts within 1.17 times their covalent radii and 0.7 Å of both atoms' shortest: Se–In 5.5 per nm² at 2.97 Å", "structure": {"cell_A": [[3.341, 0.0, 0.0], [0.0, 5.45, 0.0], [0.0, 0.0, 60.48]], "symbols": "In N Ga N N Ga N In In N Ga N N Ga N In In N Ga N N Ga N In In N Ga N N Ga N In Se W Se Se W Se Se W Se Se W Se Se W Se Se W Se Se W Se Se W Se", "substrate_atoms": 32, "positions_from_the_learned_potential_A": [[3.34, 5.25, 6.84], [0.0, 3.22, 6.62], [1.67, 2.71, 7.46], [1.67, 0.78, 7.66], [1.67, 3.5, 9.31], [1.67, 5.43, 9.48], [0.0, 0.57, 10.33], [0.0, 2.74, 10.38], [0.0, 5.45, 12.42], [0.0, 3.28, 12.48], [1.67, 2.72, 13.39], [1.67, 0.77, 13.49], [1.67, 3.5, 15.17], [1.67, 5.44, 15.27], [0.0, 0.55, 16.17], [0.0, 2.72, 16.24], [0.0, 5.45, 18.26], [0.0, 3.28, 18.33], [1.67, 2.72, 19.24], [1.67, 0.77, 19.34], [1.67, 3.5, 21.02], [1.67, 5.44, 21.11], [0.0, 0.55, 22.02], [0.0, 2.72, 22.09], [3.34, 0.01, 24.12], [3.34, 3.29, 24.17], [1.67, 2.72, 25.05], [1.67, 0.78, 25.16], [1.67, 3.52, 26.85], [1.67, 0.02, 27.0], [3.34, 0.54, 27.82], [3.34, 2.61, 27.77], [1.65, 2.85, 53.86], [3.32, 1.96, 52.18], [1.65, 2.85, 50.49], [3.31, 1.95, 47.16], [1.64, 2.83, 45.47], [3.31, 1.95, 43.78], [1.64, 2.84, 40.53], [3.31, 1.95, 38.84], [1.64, 2.83, 37.16], [3.33, 3.69, 33.95], [1.66, 4.57, 32.26], [3.33, 3.67, 30.58], [3.32, 0.13, 53.86], [1.65, 4.69, 52.18], [3.32, 0.12, 50.49], [1.64, 4.67, 47.16], [3.31, 0.11, 45.47], [1.64, 4.67, 43.78], [3.31, 0.11, 40.53], [1.64, 4.67, 38.84], [3.31, 0.11, 37.16], [1.66, 0.95, 33.96], [3.33, 1.85, 32.29], [1.66, 0.97, 30.61]], "relaxed_positions_A": [[3.34, 5.25, 6.84], [0.0, 3.22, 6.62], [1.67, 2.71, 7.46], [1.67, 0.78, 7.66], [1.67, 3.5, 9.31], [1.67, 5.43, 9.48], [0.0, 0.57, 10.33], [0.0, 2.74, 10.38], [0.0, 5.45, 12.42], [0.0, 3.28, 12.48], [1.67, 2.72, 13.39], [1.67, 0.77, 13.49], [1.67, 3.5, 15.17], [1.67, 5.44, 15.27], [0.0, 0.55, 16.17], [0.0, 2.72, 16.24], [0.0, 5.45, 18.26], [0.0, 3.28, 18.33], [1.67, 2.72, 19.24], [1.67, 0.77, 19.34], [1.67, 3.5, 21.02], [1.67, 5.44, 21.11], [0.0, 0.55, 22.02], [0.0, 2.72, 22.09], [3.34, 0.02, 24.13], [3.34, 3.3, 24.17], [1.67, 2.72, 25.05], [1.67, 0.79, 25.18], [1.67, 3.53, 26.85], [1.67, 0.03, 27.02], [3.34, 0.55, 27.85], [3.34, 2.62, 27.75], [1.66, 2.88, 54.0], [3.33, 1.99, 52.31], [1.66, 2.88, 50.63], [3.32, 1.98, 47.29], [1.65, 2.86, 45.61], [3.32, 1.98, 43.92], [1.65, 2.87, 40.67], [3.32, 1.98, 38.98], [1.65, 2.86, 37.29], [3.33, 3.64, 33.91], [1.66, 4.53, 32.22], [3.33, 3.62, 30.55], [3.33, 0.16, 54.0], [1.66, 4.72, 52.31], [3.33, 0.15, 50.63], [1.65, 4.7, 47.29], [3.32, 0.14, 45.61], [1.65, 4.7, 43.92], [3.32, 0.14, 40.67], [1.65, 4.7, 38.98], [3.32, 0.14, 37.29], [1.66, 0.9, 33.93], [3.33, 1.77, 32.25], [1.66, 0.91, 30.54]], "largest_force_eV_per_A": 0.047}, "notes_on_the_results": {"warnings": ["The joined cell has rearranged, moving an atom of W in WSe₂ by 1.7 Å, and another search could end elsewhere.", "Alone, the slab of WSe₂ has rearranged, moving an atom of Se by 1.7 Å, much as in the joined cell. Its bare levels are that slab's, and the work is measured against it."]}, "run_times": ["structure search with the learned potential PET-MAD and D3 (56 atoms): 124 s on 16 vCPUs (AMD EPYC).", "r²SCAN+rVV10 potentials and edges of a bulk crystal in our DFT code, 2 runs (6 to 8 atoms): 4 to 6 s each on 16 vCPUs (AMD EPYC).", "HSE06 band edges of a bulk crystal in our DFT code, 2 runs (6 to 8 atoms): 15 to 22 s each on 16 vCPUs (AMD EPYC).", "r²SCAN+rVV10 relaxation of a slab in our DFT code, 5 runs (24 to 56 atoms): 46 to 212 s each on 16 vCPUs (AMD EPYC, Intel Xeon).", "r²SCAN+rVV10 single point of a slab in our DFT code, 5 runs (24 to 56 atoms): 13 to 75 s each on 16 vCPUs (AMD EPYC, Intel Xeon)."]}